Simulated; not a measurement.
{"series": "Paramagnetic pairs with Zn on a site of Sn in rutile SnO₂, at the charge -2", "what_changes": "its partner (a small v is a vacancy)", "about": "These values are gathered from the members' own records, and the series may have further members that aren't given here. A pair of members is compared in the methods that have both. The methods disagree on it if two put it in opposite orders, each by more than any stated margin, and it's otherwise too close to tell if one is within that margin. Signs are counted likewise. A percentage is null where the mean size is within the margin. Agreement between methods doesn't show that they're right.", "quantities": [{"quantity": "the principal hyperfine coupling of ¹⁷O, for the shell and along the axis where it's largest in HSE06, in MHz", "methods_and_checks": ["These are calculated by DFT in VASP, in HSE06, a dielectric-dependent PBE0, r²SCAN and PBEsol, all at HSE06's static structure, with no spin–orbit coupling. Even in the hybrids, a small isotropic part can be off by tens of per cent or more for that reason, as each record's tests on radicals show. Each cell has one k-point. For the same spin density a coupling goes as 1/S. Against measured couplings, HSE06's median error in size was 7% for nuclei other than transition-metal guests' own, which passed our check, and 39% for those, which missed it: d³ and d⁵ ions were too small, and the d⁷ and d⁸ ions of Co, Ni and Cu too large."], "members": [{"member": "Al_Sn, S = 1/2", "HSE06": -319.0, "DD-PBE0": -318.0, "r²SCAN": -350.0}, {"member": "Ga_Sn, S = 1/2", "HSE06": -321.0, "DD-PBE0": -321.0, "r²SCAN": -356.0, "PBEsol": -210.0}, {"member": "N_O, S = 1/2", "HSE06": 10.1, "DD-PBE0": 9.97, "r²SCAN": 10.2, "PBEsol": 11.6}], "agreement": {"margin": 1.0, "all methods": {"on_each_member's_sign": {"agree": 3, "disagree": 0}, "on_each_pair's_order": {"agree": 3, "disagree": 0}}, "DD-PBE0 against HSE06": {"on_each_member's_sign": {"agree": 3, "disagree": 0}, "on_each_pair's_order": {"agree": 3, "disagree": 0}, "mean_difference": 0.29, "mean_absolute_difference_as_percent_of_the_mean_size": 0.2, "mean_absolute_difference_in_changes_between_members_as_percent_of_their_mean_size": 0.3}, "r²SCAN against HSE06": {"on_each_member's_sign": {"agree": 3, "disagree": 0}, "on_each_pair's_order": {"agree": 3, "disagree": 0}, "mean_difference": -22.0, "mean_absolute_difference_as_percent_of_the_mean_size": 10.2, "mean_absolute_difference_in_changes_between_members_as_percent_of_their_mean_size": 10.6}, "PBEsol against HSE06": {"on_each_member's_sign": {"agree": 2, "disagree": 0}, "on_each_pair's_order": {"agree": 1, "disagree": 0}, "mean_difference": 56.2, "mean_absolute_difference_as_percent_of_the_mean_size": 34.0, "mean_absolute_difference_in_changes_between_members_as_percent_of_their_mean_size": 33.1}}}, {"quantity": "the principal hyperfine coupling of ¹¹⁹Sn, for the shell and along the axis where it's largest in HSE06, in MHz", "methods_and_checks": ["These are calculated by DFT in VASP, in HSE06, a dielectric-dependent PBE0, r²SCAN and PBEsol, all at HSE06's static structure, with no spin–orbit coupling. Even in the hybrids, a small isotropic part can be off by tens of per cent or more for that reason, as each record's tests on radicals show. Each cell has one k-point. For the same spin density a coupling goes as 1/S. Against measured couplings, HSE06's median error in size was 7% for nuclei other than transition-metal guests' own, which passed our check, and 39% for those, which missed it: d³ and d⁵ ions were too small, and the d⁷ and d⁸ ions of Co, Ni and Cu too large."], "members": [{"member": "Al_Sn, S = 1/2", "HSE06": 176.0, "DD-PBE0": 176.0, "r²SCAN": 183.0}, {"member": "Ga_Sn, S = 1/2", "HSE06": 183.0, "DD-PBE0": 182.0, "r²SCAN": 190.0, "PBEsol": 220.0}, {"member": "N_O, S = 1/2", "HSE06": 544.0, "DD-PBE0": 537.0, "r²SCAN": 585.0, "PBEsol": 555.0}], "agreement": {"margin": 1.0, "all methods": {"on_each_member's_sign": {"agree": 3, "disagree": 0}, "on_each_pair's_order": {"agree": 3, "disagree": 0}}, "DD-PBE0 against HSE06": {"on_each_member's_sign": {"agree": 3, "disagree": 0}, "on_each_pair's_order": {"agree": 3, "disagree": 0}, "mean_difference": -2.67, "mean_absolute_difference_as_percent_of_the_mean_size": 0.9, "mean_absolute_difference_in_changes_between_members_as_percent_of_their_mean_size": 1.9}, "r²SCAN against HSE06": {"on_each_member's_sign": {"agree": 3, "disagree": 0}, "on_each_pair's_order": {"agree": 3, "disagree": 0}, "mean_difference": 18.3, "mean_absolute_difference_as_percent_of_the_mean_size": 6.1, "mean_absolute_difference_in_changes_between_members_as_percent_of_their_mean_size": 9.2}, "PBEsol against HSE06": {"on_each_member's_sign": {"agree": 2, "disagree": 0}, "on_each_pair's_order": {"agree": 1, "disagree": 0}, "mean_difference": 24.0, "mean_absolute_difference_as_percent_of_the_mean_size": 6.6, "mean_absolute_difference_in_changes_between_members_as_percent_of_their_mean_size": 7.2}}}]}